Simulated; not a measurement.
{"series": "The ideal strength of diamond-cubic Ge in shear on (1 1 1) along [1 1 -2], with a guest on 1 of 16 Ge sites", "what_changes": "the guest", "about": "These values are gathered from the members' own records, and the series may have further members that aren't given here. A pair of members is compared in the methods that have both. The methods disagree on it if two put it in opposite orders, each by more than any stated margin, and it's otherwise too close to tell if one is within that margin. Signs are counted likewise. A percentage is null where the mean size is within the margin. Agreement between methods doesn't show that they're right.", "quantities": [{"quantity": "the peak stress, in GPa", "methods_and_checks": ["The ideal strength is the first peak of the true stress against the engineering strain, along a path that keeps the cell's periodicity and the symmetry that the load leaves. It is an upper bound for a crystal with no defects, and real ones usually fail far below it. But where a guest's first peak comes at under 65% of the strain of the pure host's, its path is followed on, and a clearly higher peak is given in its place, unless the cell keeps a strain of over 5% along the load, or a change in energy of over 0.2 eV, once it's unloaded from there. Each functional followed its own path in VASP 6.6.1 (a patched build), but any value of HSE06's is an estimate from a single point. Earlier instabilities were tested only in the pure host. Values of this sort haven't been checked against measurements."], "members": [{"member": "Be", "note": "HSE06's estimate is rough, since on its coarser k-mesh the same estimate of r²SCAN's own stress is 9% off.", "r2SCAN": 6.38, "PBEsol": 4.79, "RPBE": 5.0, "HSE06": 6.17}, {"member": "B", "note": "HSE06's estimate is rough, since on its coarser k-mesh the same estimate of r²SCAN's own stress is 38% off.", "r2SCAN": 6.88, "PBEsol": 5.27, "RPBE": 5.42, "HSE06": 6.72}, {"member": "C", "note": "HSE06's estimate is rough, since on its coarser k-mesh the same estimate of r²SCAN's own stress is 27% off.", "r2SCAN": 6.05, "PBEsol": 4.26, "RPBE": 4.65, "HSE06": 6.33}, {"member": "N", "note": "In r²SCAN the peak is a later one. The stress has a first peak of 3.36 GPa at a strain of 10.5%, where the guest probably rearranges, and then climbs higher. In RPBE the peak is a later one. The stress has a first peak of 2.05 GPa at a strain of 7.4%, where the guest probably rearranges, and then climbs higher. HSE06's estimate is rough, since on its coarser k-mesh the same estimate of r²SCAN's own stress is 29% off. In r²SCAN the structure changes abruptly, or the stress dips, just past 10.5% strain and 3.36 GPa, so its highest stress may be another form's. In RPBE the structure changes abruptly, or the stress dips, just past 7.4% strain and 2.05 GPa, so its highest stress may be another form's.", "r2SCAN": 4.26, "PBEsol": 3.49, "RPBE": 3.29, "HSE06": 4.39}, {"member": "O", "note": "HSE06's estimate is rough, since on its coarser k-mesh the same estimate of r²SCAN's own stress is 30% off. The guest's cell distorts with no load, and only one of that distortion's orientations to the load was followed.", "r2SCAN": 4.56, "PBEsol": 3.47, "RPBE": 3.55, "HSE06": 4.95}, {"member": "Mg", "note": "HSE06's estimate is rough, since on its coarser k-mesh the same estimate of r²SCAN's own stress is 29% off.", "r2SCAN": 4.66, "PBEsol": 3.28, "RPBE": 3.66, "HSE06": 5.06}, {"member": "Al", "note": "HSE06's estimate is rough, since on its coarser k-mesh the same estimate of r²SCAN's own stress is 30% off.", "r2SCAN": 6.09, "PBEsol": 4.61, "RPBE": 4.85, "HSE06": 6.07}, {"member": "Si", "note": "HSE06's estimate is rough, since on its coarser k-mesh the same estimate of r²SCAN's own stress is 26% off.", "r2SCAN": 6.4, "PBEsol": 4.84, "RPBE": 5.06, "HSE06": 7.36}, {"member": "P", "r2SCAN": 5.66, "PBEsol": 3.93, "RPBE": 4.33, "HSE06": 6.2}, {"member": "S", "r2SCAN": 4.23, "PBEsol": 3.22, "RPBE": 3.5, "HSE06": 4.73}, {"member": "Ti", "note": "HSE06's estimate is rough, since on its coarser k-mesh the same estimate of r²SCAN's own stress is 21% off. In PBEsol the pure host peaks at a very different strain, so the change may compare unlike ways of failing. The functionals peak at very different strains, so they may not fail in the same way. ", "r2SCAN": 4.84, "PBEsol": 2.64, "RPBE": 3.67, "HSE06": 5.44}, {"member": "Zn", "note": "HSE06's estimate is rough, since on its coarser k-mesh the same estimate of r²SCAN's own stress is 9% off.", "r2SCAN": 5.72, "PBEsol": 4.32, "RPBE": 4.47, "HSE06": 5.69}, {"member": "Ga", "note": "HSE06's estimate is rough, since on its coarser k-mesh the same estimate of r²SCAN's own stress is 32% off.", "r2SCAN": 6.2, "PBEsol": 4.74, "RPBE": 4.91, "HSE06": 6.16}, {"member": "As", "note": "HSE06's estimate is rough, since on its coarser k-mesh the same estimate of r²SCAN's own stress is 5% off.", "r2SCAN": 5.55, "PBEsol": 3.96, "RPBE": 4.31, "HSE06": 6.03}, {"member": "Se", "r2SCAN": 4.69, "PBEsol": 3.23, "RPBE": 3.73, "HSE06": 4.82}, {"member": "In", "note": "HSE06's estimate is rough, since on its coarser k-mesh the same estimate of r²SCAN's own stress is 34% off.", "r2SCAN": 5.42, "PBEsol": 4.13, "RPBE": 4.31, "HSE06": 5.82}, {"member": "Sn", "note": "HSE06's estimate is rough, since on its coarser k-mesh the same estimate of r²SCAN's own stress is 23% off.", "r2SCAN": 5.64, "PBEsol": 4.24, "RPBE": 4.45, "HSE06": 6.36}, {"member": "Sb", "note": "HSE06's estimate is rough, since on its coarser k-mesh the same estimate of r²SCAN's own stress is 6% off.", "r2SCAN": 5.23, "PBEsol": 3.69, "RPBE": 4.1, "HSE06": 5.31}, {"member": "Pb", "note": "HSE06's estimate is rough, since on its coarser k-mesh the same estimate of r²SCAN's own stress is 21% off.", "r2SCAN": 5.1, "PBEsol": 3.77, "RPBE": 3.98, "HSE06": 5.45}, {"member": "Bi", "r2SCAN": 4.86, "PBEsol": 3.31, "RPBE": 3.78, "HSE06": 4.94}], "agreement": {"margin": 0.2, "all methods": {"on_each_member's_sign": {"agree": 20, "disagree": 0}, "on_each_pair's_order": {"agree": 129, "disagree": 14, "too_close_to_tell": 47}}, "PBEsol against r2SCAN": {"on_each_member's_sign": {"agree": 20, "disagree": 0}, "on_each_pair's_order": {"agree": 145, "disagree": 5, "too_close_to_tell": 40}, "mean_difference": -1.46, "mean_absolute_difference_as_percent_of_the_mean_size": 27.0, "mean_absolute_difference_in_changes_between_members_as_percent_of_their_mean_size": 35.8}, "RPBE against r2SCAN": {"on_each_member's_sign": {"agree": 20, "disagree": 0}, "on_each_pair's_order": {"agree": 155, "disagree": 0, "too_close_to_tell": 35}, "mean_difference": -1.17, "mean_absolute_difference_as_percent_of_the_mean_size": 21.6, "mean_absolute_difference_in_changes_between_members_as_percent_of_their_mean_size": 23.0}, "HSE06 against r2SCAN": {"on_each_member's_sign": {"agree": 20, "disagree": 0}, "on_each_pair's_order": {"agree": 147, "disagree": 2, "too_close_to_tell": 41}, "mean_difference": 0.279, "mean_absolute_difference_as_percent_of_the_mean_size": 6.0, "mean_absolute_difference_in_changes_between_members_as_percent_of_their_mean_size": 39.9}}}, {"quantity": "the peak stress's change from the pure host's, in per cent", "methods_and_checks": ["The ideal strength is the first peak of the true stress against the engineering strain, along a path that keeps the cell's periodicity and the symmetry that the load leaves. It is an upper bound for a crystal with no defects, and real ones usually fail far below it. But where a guest's first peak comes at under 65% of the strain of the pure host's, its path is followed on, and a clearly higher peak is given in its place, unless the cell keeps a strain of over 5% along the load, or a change in energy of over 0.2 eV, once it's unloaded from there. Each functional followed its own path in VASP 6.6.1 (a patched build), but any value of HSE06's is an estimate from a single point. Earlier instabilities were tested only in the pure host. Values of this sort haven't been checked against measurements."], "members": [{"member": "Be", "note": "HSE06's estimate is rough, since on its coarser k-mesh the same estimate of r²SCAN's own stress is 9% off.", "r2SCAN": 3.0, "PBEsol": 1.2, "RPBE": 1.1}, {"member": "B", "note": "HSE06's estimate is rough, since on its coarser k-mesh the same estimate of r²SCAN's own stress is 38% off.", "r2SCAN": 11.1, "PBEsol": 11.4, "RPBE": 9.7}, {"member": "C", "note": "HSE06's estimate is rough, since on its coarser k-mesh the same estimate of r²SCAN's own stress is 27% off.", "r2SCAN": -2.3, "PBEsol": -10.1, "RPBE": -6.0}, {"member": "N", "note": "In r²SCAN the peak is a later one. The stress has a first peak of 3.36 GPa at a strain of 10.5%, where the guest probably rearranges, and then climbs higher. In RPBE the peak is a later one. The stress has a first peak of 2.05 GPa at a strain of 7.4%, where the guest probably rearranges, and then climbs higher. HSE06's estimate is rough, since on its coarser k-mesh the same estimate of r²SCAN's own stress is 29% off. In r²SCAN the structure changes abruptly, or the stress dips, just past 10.5% strain and 3.36 GPa, so its highest stress may be another form's. In RPBE the structure changes abruptly, or the stress dips, just past 7.4% strain and 2.05 GPa, so its highest stress may be another form's.", "r2SCAN": -31.1, "PBEsol": -26.4, "RPBE": -33.4}, {"member": "O", "note": "HSE06's estimate is rough, since on its coarser k-mesh the same estimate of r²SCAN's own stress is 30% off. The guest's cell distorts with no load, and only one of that distortion's orientations to the load was followed.", "r2SCAN": -26.3, "PBEsol": -26.6, "RPBE": -28.1}, {"member": "Mg", "note": "HSE06's estimate is rough, since on its coarser k-mesh the same estimate of r²SCAN's own stress is 29% off.", "r2SCAN": -24.7, "PBEsol": -30.8, "RPBE": -25.9}, {"member": "Al", "note": "HSE06's estimate is rough, since on its coarser k-mesh the same estimate of r²SCAN's own stress is 30% off.", "r2SCAN": -1.5, "PBEsol": -2.7, "RPBE": -1.9}, {"member": "Si", "note": "HSE06's estimate is rough, since on its coarser k-mesh the same estimate of r²SCAN's own stress is 26% off.", "r2SCAN": 3.4, "PBEsol": 2.3, "RPBE": 2.5}, {"member": "P", "r2SCAN": -8.6, "PBEsol": -17.0, "RPBE": -12.3}, {"member": "S", "r2SCAN": -31.7, "PBEsol": -32.1, "RPBE": -29.2}, {"member": "Ti", "note": "HSE06's estimate is rough, since on its coarser k-mesh the same estimate of r²SCAN's own stress is 21% off. In PBEsol the pure host peaks at a very different strain, so the change may compare unlike ways of failing. The functionals peak at very different strains, so they may not fail in the same way. ", "r2SCAN": -21.7, "PBEsol": -44.3, "RPBE": -25.7}, {"member": "Zn", "note": "HSE06's estimate is rough, since on its coarser k-mesh the same estimate of r²SCAN's own stress is 9% off.", "r2SCAN": -7.7, "PBEsol": -8.8, "RPBE": -9.5}, {"member": "Ga", "note": "HSE06's estimate is rough, since on its coarser k-mesh the same estimate of r²SCAN's own stress is 32% off.", "r2SCAN": 0.1, "PBEsol": 0.2, "RPBE": -0.6}, {"member": "As", "note": "HSE06's estimate is rough, since on its coarser k-mesh the same estimate of r²SCAN's own stress is 5% off.", "r2SCAN": -10.3, "PBEsol": -16.4, "RPBE": -12.7}, {"member": "Se", "r2SCAN": -24.2, "PBEsol": -31.7, "RPBE": -24.5}, {"member": "In", "note": "HSE06's estimate is rough, since on its coarser k-mesh the same estimate of r²SCAN's own stress is 34% off.", "r2SCAN": -12.4, "PBEsol": -12.8, "RPBE": -12.7}, {"member": "Sn", "note": "HSE06's estimate is rough, since on its coarser k-mesh the same estimate of r²SCAN's own stress is 23% off.", "r2SCAN": -8.8, "PBEsol": -10.4, "RPBE": -10.0}, {"member": "Sb", "note": "HSE06's estimate is rough, since on its coarser k-mesh the same estimate of r²SCAN's own stress is 6% off.", "r2SCAN": -15.6, "PBEsol": -22.1, "RPBE": -17.0}, {"member": "Pb", "note": "HSE06's estimate is rough, since on its coarser k-mesh the same estimate of r²SCAN's own stress is 21% off.", "r2SCAN": -17.6, "PBEsol": -20.4, "RPBE": -19.6}, {"member": "Bi", "r2SCAN": -21.6, "PBEsol": -30.1, "RPBE": -23.5}], "agreement": {"margin": 2.0, "all methods": {"on_each_member's_sign": {"agree": 17, "disagree": 0, "too_close_to_tell": 3}, "on_each_pair's_order": {"agree": 155, "disagree": 14, "too_close_to_tell": 21}}, "PBEsol against r2SCAN": {"on_each_member's_sign": {"agree": 17, "disagree": 0, "too_close_to_tell": 3}, "on_each_pair's_order": {"agree": 156, "disagree": 12, "too_close_to_tell": 22}, "mean_difference": -3.95, "mean_absolute_difference_as_percent_of_the_mean_size": 31.5, "mean_absolute_difference_in_changes_between_members_as_percent_of_their_mean_size": 39.7}, "RPBE against r2SCAN": {"on_each_member's_sign": {"agree": 17, "disagree": 0, "too_close_to_tell": 3}, "on_each_pair's_order": {"agree": 170, "disagree": 0, "too_close_to_tell": 20}, "mean_difference": -1.54, "mean_absolute_difference_as_percent_of_the_mean_size": 12.6, "mean_absolute_difference_in_changes_between_members_as_percent_of_their_mean_size": 10.8}}}]}